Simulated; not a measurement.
{"material": "C222₁ Y₃TaO₇(010) on I4/mmm CaO₂(001)", "family": "junctions of semiconductors and insulators", "design": {"substrate": "CaO2", "film": "Y3TaO7", "fit": 1}, "method": "One abrupt interface between two stoichiometric slabs in vacuum, at 0 K, with the film strained to the substrate. Indices are on the axes of each space group's standard setting. Each crystal was relaxed beforehand in r²SCAN+rVV10 in VASP. The learned potential PET-MAD ranked its faces and endings, and with D3 chose the arrangement, and but for magnetic metals and some other magnets set the film's thinning and inner displacements and each slab's far face, which DFT holds as they are. r²SCAN+rVV10 in our DFT code (PAW, 480 eV, dipole correction) relaxed up to 6 Å on each side of the interface, and the same atoms of each slab alone, for up to three pairs of endings. The values are those of the pair with the highest work of separation less the cost of its two cuts, which is the potential's less what the bare slabs gain in DFT. Band edges are those of the unstrained bulk crystals in HSE06, plus any spin–orbit shift, lined up by the atoms' potentials in each slab's middle, and followed to the interface along any field there. The spin–orbit shifts of Y₃TaO₇ are from r²SCAN in VASP.", "check_against_measurements": {"summary": "The valence offsets were compared with published measurements on 103 pairs, whatever face was measured, and the conduction offsets on 40, many of them derived from measured gaps. They were 0.91 and 0.93 eV off (root mean square). Half of the valence offsets were within 0.38 eV, but 19 missed by over 1 eV, and the worst by 3.9 eV. Sorted afterwards, those with a face that is said to be made neutral by a partly filled plane, or with a warning of a field, did no better than predicting no change, and those with a gap of over 6 eV were about 1.2 eV off. The work and the dipole are unchecked. About a fifth of the library was added after this comparison: most of its magnets, ordered alloys and semimetals, every crystal of over 24 atoms, and those with Pr, Nd or a noble gas.", "properties": {"valence offset": {"bar": "missed, with a mean error in a change of 0.92 eV, against a bar of 0.35 and 1.76 for predicting no change", "least_change_taken_as_resolved": "0.95 eV"}, "conduction offset": {"bar": "missed, with a mean error in a change of 0.70 eV, against a bar of 0.35 and 1.42 for predicting no change", "least_change_taken_as_resolved": "0.95 eV"}}}, "known_limit": "Our DFT code often warns that a k-mesh, which is shifted off Γ, lacks the crystal's symmetry. For 107 bulk crystals with that warning, the HSE06 gaps were within 0.1 eV of VASP's. Its effect on the slabs is untested.", "warnings": ["Nothing tests how far the two crystals would react in time, or whether this interface could be grown. Other faces, endings or oxygen contents can give very different values."], "caution": "Some of these results are doubtful; see the notes after them.", "substrate": {"formula": "CaO2", "space_group": "I4/mmm", "lattice_lengths_A": [3.273, 3.273, 6.634], "face": "(001)", "cells_in_the_ending": 1, "outer_planes_before_relaxing": "O, Ca at 0.8 Å, O at 1.5 Å", "on_the_relaxed_bare_face": "each element's outermost atom lies at a depth of 0.0 Å for O and 0.8 Å for Ca", "hse06_gap_eV": 5.02, "r2scan_rvv10_gap_without_spin_orbit_coupling_eV": 3.51, "spin_orbit_coupling_included": false, "bare_ionisation_energy_eV": 6.45, "bare_electron_affinity_eV": 1.43}, "film": {"formula": "Y3TaO7", "space_group": "C222_1", "lattice_lengths_A": [7.451, 10.467, 7.424], "face": "(010)", "cells_in_the_ending": 1, "outer_planes_before_relaxing": "O, Y₂ at 1.3 Å, O₅ at 2.5 Å (the cut goes through a plane of O₆, and leaves it partly filled, with O)", "on_the_relaxed_bare_face": "each element's outermost atom lies at a depth of 0.0 Å for O, 1.3 Å for Y and 3.5 Å for Ta", "note": "The lattice lengths are the unstrained crystal's, and the bare levels the strained film's.", "hse06_gap_eV": 5.07, "r2scan_rvv10_gap_without_spin_orbit_coupling_eV": 4.06, "spin_orbit_coupling_included": true, "bare_ionisation_energy_eV": 6.96, "bare_electron_affinity_eV": 1.89}, "fit": "1 cell of Y₃TaO₇(010) on 5 of CaO₂(001), with [100] along [120], in 53.6 Å² and 178 atoms; the film is strained by −1.4% and −1.8% in the plane and +1.1% along its normal", "values": {"valence_offset_eV": 0.22, "conduction_offset_eV": 0.27, "work_of_separation_J_per_m2": 0.91, "shortest_distance_across_A": 2.17, "interface_dipole_eV": 0.74, "alignment": "staggered (type II), with the lower conduction edge in CaO₂ and the higher valence edge in Y₃TaO₇"}, "standard_errors": {}, "definitions": {"valence_offset_eV": "The film's valence edge less the substrate's.", "conduction_offset_eV": "The film's conduction edge less the substrate's.", "work_of_separation_J_per_m2": "The energy to part the interface into two relaxed slabs, with the film still strained.", "shortest_distance_across_A": "The shortest distance between an atom of the substrate and one of the film.", "interface_dipole_eV": "How far joining raises the film's levels against the substrate's, from where a common vacuum level puts them."}, "search": ["the learned potential PET-MAD, with D3's dispersion, relaxed 32 placings, and has a work of separation of 0.95 J/m² for this one", "CaO₂ ends, before relaxing and in one cell of its face, in O, Ca at 0.8 Å, O at 1.5 Å", "Y₃TaO₇ ends, before relaxing and in one cell of its face, in O, Y₂ at 1.3 Å, O₅ at 2.5 Å (the cut goes through a plane of O₆, and leaves it partly filled, with O)", "Y₃TaO₇ is chiral, and the search may have laid it in either hand"], "other_endings": [], "bonding": "shortest distance across 2.17 Å (O–Ca, the film's atom first); contacts within 1.17 times their covalent radii and 0.7 Å of both atoms' shortest: O–Ca 5.6 per nm² at 2.17–2.60 Å, Y–O 5.6 per nm² at 2.26–2.90 Å", "structure": {"cell_A": [[3.273, 6.546, 0.0], [-6.546, 3.273, 0.0], [0.0, 0.0, 56.0]], "symbols": "O Ca O O Ca O O Ca O O Ca O O Ca O O Ca O O Ca O O Ca O O Ca O O Ca O O Ca O O Ca O O Ca O O Ca O O Ca O O Ca O O Ca O O Ca O O Ca O O Ca O O Ca O O Ca O O Ca O O Ca O O Ca O O Ca O O Ca O O Ca O O Ca O O Ca O O Y Y O O O O O O Y Y Ta Ta O O O O O O O Y Y Y Y O O O O O O O Y Y Ta Ta O O O O O O O Y Y Y Y O O O O O O O Y Y Ta Ta O O O O O O O Y Y Y Y O O O O O O O Y Y Ta Ta O O O O O O Y Y O", "substrate_atoms": 90, "positions_from_the_learned_potential_A": [[-3.28, 3.26, 6.93], [-1.64, 4.9, 7.75], [-3.27, 3.27, 8.44], [-1.65, 4.91, 10.29], [-3.28, 3.27, 11.05], [-1.64, 4.91, 11.79], [-3.27, 3.27, 13.6], [-1.64, 4.91, 14.35], [-3.27, 3.27, 15.1], [-1.64, 4.91, 16.92], [-3.27, 3.27, 17.67], [-1.64, 4.91, 18.42], [-3.27, 3.27, 20.23], [-1.64, 4.92, 20.82], [-3.24, 3.19, 21.72], [-1.64, 4.95, 24.15], [-3.39, 3.45, 24.03], [-1.73, 4.17, 25.42], [-3.28, 6.54, 6.93], [-1.64, 8.18, 7.75], [-3.27, 6.54, 8.44], [-1.65, 8.19, 10.29], [-3.28, 6.55, 11.05], [-1.64, 8.18, 11.79], [-3.27, 6.55, 13.6], [-1.64, 8.18, 14.35], [-3.27, 6.55, 15.1], [-1.64, 8.18, 16.92], [-3.27, 6.55, 17.67], [-1.64, 8.18, 18.42], [-3.27, 6.55, 20.23], [-1.65, 8.17, 20.88], [-3.19, 6.51, 21.73], [-1.68, 8.13, 24.03], [-2.9, 6.74, 25.57], [-1.6, 8.84, 25.36], [-3.28, 9.81, 6.93], [-4.91, 4.9, 7.75], [-3.27, 9.81, 8.44], [-4.92, 4.91, 10.29], [3.26, 6.55, 11.05], [-4.91, 4.91, 11.79], [0.0, 0.0, 13.6], [-4.91, 4.91, 14.35], [0.0, 0.0, 15.1], [-4.91, 4.91, 16.92], [0.0, 0.0, 17.67], [-4.91, 4.91, 18.42], [0.0, 0.0, 20.23], [-4.89, 4.94, 21.07], [-6.51, 3.27, 21.73], [-5.11, 4.8, 23.47], [3.21, 6.48, 24.2], [-4.62, 5.25, 24.81], [-0.0, 3.26, 6.93], [1.63, 4.9, 7.75], [-0.0, 3.27, 8.44], [1.62, 4.91, 10.29], [-0.01, 3.27, 11.05], [1.64, 4.91, 11.79], [0.0, 3.27, 13.6], [1.64, 4.91, 14.35], [0.0, 3.27, 15.1], [1.64, 4.91, 16.92], [0.0, 3.27, 17.67], [1.64, 4.91, 18.42], [0.0, 3.27, 20.23], [1.67, 4.87, 21.1], [-0.1, 3.32, 21.73], [1.58, 4.93, 23.55], [0.12, 3.25, 24.19], [1.69, 4.87, 25.04], [-0.0, 6.54, 6.93], [-1.64, 1.63, 7.75], [-0.0, 6.54, 8.44], [-1.65, 1.64, 10.29], [-0.01, 6.55, 11.05], [-1.64, 1.64, 11.79], [0.0, 6.55, 13.6], [-1.64, 1.64, 14.35], [0.0, 6.55, 15.1], [-1.64, 1.64, 16.92], [0.0, 6.55, 17.67], [-1.64, 1.64, 18.42], [0.0, 6.55, 20.23], [-1.62, 1.62, 20.85], [0.01, 6.55, 21.73], [-1.7, 1.75, 23.83], [0.06, 6.55, 24.13], [-1.47, 1.42, 25.28], [-5.18, 4.77, 49.07], [-5.92, 3.35, 47.77], [-4.44, 6.19, 47.77], [-3.54, 8.04, 46.99], [-1.14, 0.99, 46.7], [-2.67, 5.28, 46.7], [-4.11, 2.48, 46.73], [0.3, 3.79, 46.74], [-5.18, 4.77, 46.15], [-1.94, 7.38, 45.46], [1.4, 5.43, 45.46], [-3.47, 3.94, 45.56], [-0.33, 2.32, 45.56], [-1.9, 3.14, 44.75], [0.57, 3.55, 44.17], [-4.38, 2.73, 44.17], [-3.19, 5.27, 44.12], [-0.61, 1.01, 44.11], [-0.26, 6.41, 44.33], [-3.54, 8.05, 44.1], [-1.17, 4.67, 43.05], [-2.63, 1.6, 43.05], [-4.36, 6.5, 42.69], [-6.0, 3.04, 42.68], [-1.9, 3.14, 41.67], [-5.18, 4.77, 41.57], [0.49, 4.47, 41.54], [-1.02, 8.35, 41.53], [-2.39, 5.8, 41.51], [1.86, 7.01, 41.51], [-3.54, 8.04, 40.94], [-3.48, 4.07, 40.21], [-0.32, 2.2, 40.21], [-1.9, 7.23, 40.21], [1.37, 5.59, 40.21], [-0.27, 6.41, 39.48], [2.22, 6.84, 38.91], [-2.75, 5.98, 38.91], [-1.55, 8.59, 38.87], [1.02, 4.23, 38.87], [-1.9, 3.14, 38.84], [-5.17, 4.77, 38.75], [0.46, 7.95, 37.75], [-0.99, 4.86, 37.74], [-5.98, 3.27, 37.38], [-4.37, 6.27, 37.38], [-0.26, 6.41, 36.38], [-3.54, 8.04, 36.28], [-1.15, 1.2, 36.25], [-2.65, 5.07, 36.24], [-4.02, 2.53, 36.22], [0.22, 3.74, 36.22], [-5.18, 4.77, 35.65], [-1.84, 7.34, 34.92], [1.31, 5.47, 34.92], [-3.54, 3.96, 34.92], [-0.27, 2.31, 34.92], [-1.9, 3.14, 34.19], [0.58, 3.57, 33.62], [-4.38, 2.7, 33.62], [-3.19, 5.31, 33.58], [-0.61, 0.95, 33.58], [-0.27, 6.41, 33.56], [-3.54, 8.04, 33.46], [-1.15, 4.73, 32.41], [-2.65, 1.55, 32.46], [-4.33, 6.55, 32.05], [-2.75, 9.54, 32.08], [-1.87, 3.12, 31.12], [-5.19, 4.78, 30.85], [0.54, 4.52, 31.0], [-1.02, 8.42, 30.96], [-2.38, 5.81, 30.85], [1.87, 7.01, 30.96], [-3.51, 8.06, 30.38], [-3.5, 3.76, 29.79], [-0.43, 2.21, 29.73], [-1.97, 7.25, 29.47], [1.44, 5.57, 29.55], [-0.26, 6.41, 29.02], [2.19, 6.95, 28.36], [-2.74, 6.12, 28.13], [-1.36, 8.76, 28.41], [0.94, 4.1, 28.4], [-1.93, 3.15, 28.34], [-2.81, 1.44, 27.2], [-0.91, 4.84, 27.42], [-0.65, 6.52, 26.2]], "relaxed_positions_A": [[-3.28, 3.26, 6.93], [-1.64, 4.9, 7.75], [-3.27, 3.27, 8.44], [-1.65, 4.91, 10.29], [-3.28, 3.27, 11.05], [-1.64, 4.91, 11.79], [-3.27, 3.27, 13.6], [-1.64, 4.91, 14.35], [-3.27, 3.27, 15.1], [-1.64, 4.91, 16.92], [-3.27, 3.27, 17.67], [-1.64, 4.91, 18.42], [-3.27, 3.27, 20.23], [-1.64, 4.92, 20.84], [-3.23, 3.21, 21.72], [-1.63, 4.94, 24.11], [-3.38, 3.44, 24.04], [-1.73, 4.19, 25.39], [-3.28, 6.54, 6.93], [-1.64, 8.18, 7.75], [-3.27, 6.54, 8.44], [-1.65, 8.19, 10.29], [-3.28, 6.55, 11.05], [-1.64, 8.18, 11.79], [-3.27, 6.55, 13.6], [-1.64, 8.18, 14.35], [-3.27, 6.55, 15.1], [-1.64, 8.18, 16.92], [-3.27, 6.55, 17.67], [-1.64, 8.18, 18.42], [-3.27, 6.55, 20.23], [-1.65, 8.18, 20.91], [-3.19, 6.52, 21.73], [-1.69, 8.13, 24.0], [-2.9, 6.73, 25.58], [-1.6, 8.83, 25.34], [-3.28, 9.81, 6.93], [-4.91, 4.9, 7.75], [-3.27, 9.81, 8.44], [-4.92, 4.91, 10.29], [3.26, 6.55, 11.05], [-4.91, 4.91, 11.79], [0.0, 0.0, 13.6], [-4.91, 4.91, 14.35], [0.0, 0.0, 15.1], [-4.91, 4.91, 16.92], [0.0, 0.0, 17.67], [-4.91, 4.91, 18.42], [0.0, 0.0, 20.23], [-4.89, 4.95, 21.11], [-6.52, 3.28, 21.73], [-5.12, 4.79, 23.47], [3.2, 6.48, 24.21], [-4.62, 5.24, 24.8], [-0.0, 3.26, 6.93], [1.63, 4.9, 7.75], [-0.0, 3.27, 8.44], [1.62, 4.91, 10.29], [-0.01, 3.27, 11.05], [1.64, 4.91, 11.79], [0.0, 3.27, 13.6], [1.64, 4.91, 14.35], [0.0, 3.27, 15.1], [1.64, 4.91, 16.92], [0.0, 3.27, 17.67], [1.64, 4.91, 18.42], [0.0, 3.27, 20.23], [1.67, 4.88, 21.15], [-0.1, 3.31, 21.72], [1.59, 4.93, 23.52], [0.12, 3.24, 24.2], [1.68, 4.88, 25.01], [-0.0, 6.54, 6.93], [-1.64, 1.63, 7.75], [-0.0, 6.54, 8.44], [-1.65, 1.64, 10.29], [-0.01, 6.55, 11.05], [-1.64, 1.64, 11.79], [0.0, 6.55, 13.6], [-1.64, 1.64, 14.35], [0.0, 6.55, 15.1], [-1.64, 1.64, 16.92], [0.0, 6.55, 17.67], [-1.64, 1.64, 18.42], [0.0, 6.55, 20.23], [-1.62, 1.62, 20.89], [-0.01, 6.56, 21.72], [-1.7, 1.75, 23.77], [0.06, 6.55, 24.11], [-1.51, 1.44, 25.23], [-5.19, 4.75, 49.03], [-5.92, 3.33, 47.73], [-4.44, 6.18, 47.73], [-3.55, 8.03, 46.95], [-1.15, 0.97, 46.66], [-2.68, 5.27, 46.66], [-4.12, 2.46, 46.69], [0.3, 3.77, 46.7], [-5.18, 4.76, 46.11], [-1.95, 7.36, 45.42], [1.4, 5.41, 45.42], [-3.48, 3.93, 45.52], [-0.34, 2.31, 45.52], [-1.91, 3.12, 44.71], [0.56, 3.54, 44.13], [-4.38, 2.71, 44.13], [-3.2, 5.26, 44.08], [-0.61, 0.99, 44.07], [-0.27, 6.4, 44.29], [-3.55, 8.03, 44.06], [-1.18, 4.66, 43.01], [-2.64, 1.59, 43.01], [-4.36, 6.49, 42.65], [-6.0, 3.03, 42.64], [-1.91, 3.12, 41.63], [-5.18, 4.76, 41.53], [0.48, 4.46, 41.5], [-1.03, 8.33, 41.49], [-2.4, 5.79, 41.47], [1.85, 7.0, 41.47], [-3.55, 8.03, 40.9], [-3.49, 4.06, 40.17], [-0.33, 2.18, 40.17], [-1.91, 7.22, 40.17], [1.36, 5.57, 40.17], [-0.27, 6.39, 39.44], [2.21, 6.83, 38.87], [-2.76, 5.96, 38.87], [-1.56, 8.57, 38.83], [1.01, 4.21, 38.83], [-1.91, 3.12, 38.8], [-5.18, 4.76, 38.71], [0.45, 7.94, 37.71], [-1.0, 4.85, 37.71], [-5.99, 3.26, 37.34], [-4.38, 6.26, 37.34], [-0.27, 6.39, 36.34], [-3.55, 8.03, 36.24], [-1.16, 1.19, 36.21], [-2.66, 5.06, 36.2], [-4.03, 2.52, 36.18], [0.21, 3.72, 36.18], [-5.18, 4.76, 35.61], [-1.85, 7.33, 34.88], [1.3, 5.46, 34.88], [-3.55, 3.94, 34.88], [-0.28, 2.3, 34.88], [-1.91, 3.12, 34.15], [0.57, 3.55, 33.58], [-4.39, 2.69, 33.58], [-3.2, 5.3, 33.54], [-0.62, 0.94, 33.54], [-0.27, 6.39, 33.52], [-3.55, 8.03, 33.42], [-1.16, 4.71, 32.4], [-2.66, 1.54, 32.44], [-4.34, 6.54, 32.02], [-2.76, 9.53, 32.05], [-1.88, 3.1, 31.09], [-5.19, 4.76, 30.82], [0.52, 4.5, 30.95], [-1.02, 8.4, 30.93], [-2.38, 5.79, 30.82], [1.86, 6.99, 30.92], [-3.52, 8.05, 30.34], [-3.5, 3.75, 29.77], [-0.44, 2.2, 29.71], [-1.97, 7.24, 29.45], [1.43, 5.57, 29.52], [-0.26, 6.4, 28.98], [2.18, 6.95, 28.33], [-2.74, 6.12, 28.09], [-1.36, 8.75, 28.38], [0.95, 4.11, 28.35], [-1.94, 3.14, 28.32], [-2.82, 1.43, 27.19], [-0.92, 4.84, 27.4], [-0.64, 6.51, 26.17]], "largest_force_eV_per_A": 0.048}, "notes_on_the_results": {"warnings": ["Y₃TaO₇'s bare levels, and so the dipole, are those of its partly filled plane, and may be far from a real surface's. So may the line-up, where the crystals hardly bond.", "The joined cell has rearranged, moving an atom of Ca in CaO₂ by 1.3 Å, and another search could end elsewhere.", "The comparison with measurements had no search of the whole zone, and took every spin–orbit shift from r²SCAN, so it doesn't test how the edges of CaO₂ are found here."]}, "run_times": ["structure search with the learned potential PET-MAD and D3 (178 atoms): 484 s on 16 vCPUs (AMD EPYC).", "r²SCAN+rVV10 potentials and edges of a bulk crystal in our DFT code, 2 runs (3 to 22 atoms): 4 to 15 s each on 16 vCPUs (AMD EPYC).", "HSE06 band edges of a bulk crystal in our DFT code (3 atoms): 6 s on 16 vCPUs (AMD EPYC).", "HSE06 band edges of a bulk crystal in our DFT code (22 atoms): 13 s on 60 vCPUs (AMD EPYC).", "r²SCAN+rVV10 relaxation of a slab in our DFT code, 3 runs (88 to 178 atoms): 68 to 499 s each on 16 vCPUs (Intel Xeon).", "r²SCAN+rVV10 single point of a slab in our DFT code, 3 runs (88 to 178 atoms): 65 to 251 s each on 16 vCPUs (AMD EPYC, Intel Xeon).", "HSE06 band edges of CaO₂, at listed points and over the zone, in our DFT code (3 atoms): 11 s on 16 vCPUs (AMD EPYC).", "HSE06 band edges of Y₃TaO₇, at listed points and over the zone, in our DFT code (22 atoms): 29 s on 16 vCPUs (Intel Xeon)."]}